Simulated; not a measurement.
{"material": "P6₃/mmc CuS(0001) on P-3c1 Mg₄Nb₂O₉(0001)", "family": "metals on semiconductors and insulators", "design": {"substrate": "Mg4Nb2O9", "film": "CuS", "fit": 1}, "method": "One abrupt interface between two stoichiometric slabs in vacuum, at 0 K, with the film strained to the substrate. Indices are on the axes of each space group's standard setting. Each crystal was relaxed beforehand in r²SCAN+rVV10 in VASP. The learned potential PET-MAD ranked its faces and endings, and with D3 chose the arrangement, and but for magnetic metals and some other magnets set the film's thinning and inner displacements and each slab's far face, which DFT holds as they are. r²SCAN+rVV10 in our DFT code (PAW, 480 eV, dipole correction) relaxed up to 6 Å on each side of the interface, and the same atoms of each slab alone, for up to three pairs of endings. The values are those of the pair whose joined cell has the lowest energy in that DFT, once their unlike far faces are allowed for. The joined cells have the same atoms, and what one far face costs more than another is taken from single points of the same method, on slabs as wide as one repeat of the ending, which have those far faces, as the potential relaxed them, under the same top. Band edges are those of the unstrained bulk crystals in HSE06, plus any spin–orbit shift, lined up by the atoms' potentials in each slab's middle, and followed to the interface along any field there. The spin–orbit shifts of Mg₄Nb₂O₉ are from r²SCAN in VASP.", "check_against_measurements": {"summary": "The barriers were compared with published measurements on 249 pairs, whatever face was measured and with a pair's two barriers related by its measured gap, and were 0.45 eV off for electrons and 0.53 for holes (root mean square), with the largest misses on wide gaps. Their differences between two substrates under one metal beat predicting none, though for electrons only narrowly without the gaps of over 5 eV, but those between two metals on one substrate didn't: they were 0.44 eV off against 0.38, though 70% of those measured at 0.2 eV or more had the right sign. The works were compared with those of 62 pairs, mostly from liquid drops on ceramics or glass and then raised by 28% (the median by which the solid metals' calculated surface energies exceed their liquids' measured surface tensions), and were 0.76 J/m² too high on average, most of all on nitrides, SiC and diamond, and their differences were worse than predicting none (1.04 against 0.54 J/m²). The dipole is unchecked. Where two metals' barriers were calculated to differ by 0.65 eV or more, the measured difference was typically a third of that, so a ranking of metals is the calculation's, and may not hold in real contacts. The 25 electron barriers that were calculated at 0.6 eV or less, with 1.5 eV or more for holes, were 0.5 eV too low on average. About a fifth of the library was added after this comparison: most of its magnets, ordered alloys and semimetals, every crystal of over 24 atoms, and those with Pr, Nd or a noble gas. Eleven electron barriers with those metals, seven of them Cr's, were then 0.77 eV off, or 0.43 without Cr on BN, which was 2.2 eV too low. Three more were stopped unfinished.", "properties": {"electron barrier": {"bar": "missed, with an error in a change of substrate of 0.63 eV, against a bar of 0.40 and 1.31 for predicting no change", "least_change_taken_as_resolved": "0.65 eV"}, "hole barrier": {"bar": "missed, with an error in a change of substrate of 0.80 eV, against a bar of 0.40 and 1.71 for predicting no change", "least_change_taken_as_resolved": "0.8 eV"}}, "failed": {"a barrier's change between two metals on one substrate": "an error of 0.44 eV, against a bar of 0.40 and 0.38 for predicting no change", "work of separation": "an error in a change of 1.04 J/m², against a bar of 0.45 and 0.54 for predicting no change"}}, "known_limit": "Against measurements of liquid metals on crystals with a gap, this method's works of separation did worse than predicting no change. They are those of ideal, clean faces, and can be many times the measured ones, above all on diamond, SiC and nitrides.", "warnings": ["Only those faces of Mg₄Nb₂O₉ that have small cells were tried, so it may have one of lower energy.", "Nothing tests how far the two crystals would react in time, or whether this interface could be grown. Other faces, endings or oxygen contents can give very different values."], "caution": "Some of these results are doubtful; see the notes after them.", "substrate": {"formula": "Mg4Nb2O9", "space_group": "P-3c1", "lattice_lengths_A": [5.138, 5.138, 13.939], "face": "(0001)", "cells_in_the_ending": 1, "outer_planes_before_relaxing": "Mg, O₃ at 0.9 Å, Nb at 1.7 Å, Mg at 2.4 Å", "on_the_relaxed_bare_face": "each element's outermost atom lies at a depth of 0.0 Å for Mg, 0.3 Å for O and 1.1 Å for Nb", "hse06_gap_eV": 5.25, "r2scan_rvv10_gap_without_spin_orbit_coupling_eV": 4.14, "spin_orbit_coupling_included": true, "bare_ionisation_energy_eV": 6.45, "bare_electron_affinity_eV": 1.21}, "film": {"formula": "CuS", "space_group": "P6_3/mmc", "lattice_lengths_A": [3.755, 3.755, 16.253], "face": "(0001)", "cells_in_the_ending": 1, "outer_planes_before_relaxing": "CuS, Cu at 2.3 Å", "on_the_relaxed_bare_face": "each element's outermost atom lies at a depth of 0.0 Å for S and 0.0 Å for Cu", "note": "The lattice lengths are the unstrained crystal's, and the bare levels the strained film's.", "bare_work_function_eV": 5.78}, "fit": "7 cells of CuS(0001) on 4 of Mg₄Nb₂O₉(0001), with [41-50] along [11-20], in 91.4 Å² and 264 atoms; the film is strained by +3.4% and +3.4% in the plane and −1.5% along its normal", "values": {"electron_barrier_eV": 3.68, "hole_barrier_eV": 1.56, "work_of_separation_J_per_m2": 0.59, "shortest_distance_across_A": 2.07, "interface_dipole_eV": 0.89}, "standard_errors": {}, "definitions": {"electron_barrier_eV": "The substrate's conduction edge less the Fermi level.", "hole_barrier_eV": "The Fermi level less the substrate's valence edge.", "work_of_separation_J_per_m2": "The energy to part the interface into two relaxed slabs, with the film still strained.", "shortest_distance_across_A": "The shortest distance between an atom of the substrate and one of the film.", "interface_dipole_eV": "How far joining raises the film's levels against the substrate's, from where a common vacuum level puts them."}, "search": ["the learned potential PET-MAD, with D3's dispersion, relaxed 64 placings of 2 pairs of endings, and has a work of separation of 0.77 J/m² for this one", "Mg₄Nb₂O₉ ends, before relaxing and in one cell of its face, in Mg, O₃ at 0.9 Å, Nb at 1.7 Å, Mg at 2.4 Å", "CuS ends, before relaxing and in one cell of its face, in CuS, Cu at 2.3 Å"], "other_endings": ["in the same DFT with CuS ending in Cu, S at 0.7 Å, S at 2.8 Å, which ranks 0.33 J/m² behind: electron barrier 2.24 eV, hole barrier 3.01 eV, dipole +0.52 eV and work of separation 0.65 J/m², with a bare work function of 3.97 eV for CuS and Cu–O nearest across (its joined cell's furthest atom, of Cu, moved 0.62 Å)"], "bonding": "shortest distance across 2.07 Å (Cu–O, the film's atom first); contacts within 1.17 times their covalent radii and 0.7 Å of both atoms' shortest: Cu–O 2.2 per nm² at 2.07–2.12 Å, S–Mg 3.3 per nm² at 2.60–2.65 Å, Cu–Mg 6.6 per nm² at 2.77–3.18 Å", "structure": {"cell_A": [[10.276, 0.0, 0.0], [-5.138, 8.899, 0.0], [0.0, 0.0, 50.4]], "symbols": "Mg O O O Nb Mg O O O Mg Nb O O O Mg Mg O O O Nb Mg O O O Mg Nb O O O Mg Mg O O O Nb Mg O O O Mg Nb O O O Mg Mg O O O Nb Mg O O O Mg Nb O O O Mg Mg O O O Nb Mg O O O Mg Nb O O O Mg Mg O O O Nb Mg O O O Mg Nb O O O Mg Mg O O O Nb Mg O O O Mg Nb O O O Mg Mg O O O Nb Mg O O O Mg Nb O O O Mg Mg O O O Nb Mg O O O Mg Nb O O O Mg Mg O O O Nb Mg O O O Mg Nb O O O Mg Mg O O O Nb Mg O O O Mg Nb O O O Mg Mg O O O Nb Mg O O O Mg Nb O O O Mg Cu S S Cu Cu S Cu S S Cu Cu S Cu S S Cu Cu S Cu S S Cu Cu S Cu S S Cu Cu S Cu S S Cu Cu S Cu S S Cu Cu S Cu S S Cu Cu S Cu S S Cu Cu S Cu S S Cu Cu S Cu S S Cu Cu S Cu S S Cu Cu S Cu S S Cu Cu S Cu S S Cu Cu S", "substrate_atoms": 180, "positions_from_the_learned_potential_A": [[-0.0, 2.96, 7.58], [4.18, 1.39, 7.92], [1.68, 0.13, 7.92], [1.84, 2.92, 7.93], [5.14, 8.9, 8.74], [2.57, 1.48, 9.31], [-1.81, 3.15, 10.24], [0.74, 1.3, 10.24], [-1.51, 8.89, 10.24], [-0.0, 2.97, 11.1], [5.14, 8.9, 11.75], [1.6, 3.03, 12.56], [-0.85, 4.32, 12.56], [-0.75, 1.55, 12.56], [2.57, 1.48, 13.51], [-0.0, 2.97, 13.96], [0.97, 1.42, 14.91], [3.42, 0.13, 14.91], [3.32, 2.9, 14.91], [0.0, 0.0, 15.71], [2.57, 1.48, 16.4], [-0.75, 1.29, 17.22], [1.82, 3.16, 17.22], [1.49, 0.0, 17.22], [-0.0, 2.97, 18.04], [0.0, 0.0, 18.73], [-1.6, 3.03, 19.53], [0.85, 4.32, 19.53], [0.75, 1.55, 19.53], [2.57, 1.48, 20.48], [-0.0, 2.97, 20.93], [4.17, 1.42, 21.88], [1.72, 0.13, 21.88], [1.82, 2.9, 21.88], [0.0, 0.0, 22.72], [2.57, 1.48, 23.38], [-1.82, 3.16, 24.2], [0.73, 1.3, 24.17], [-1.5, 8.88, 24.17], [-0.01, 2.95, 25.17], [5.14, 8.88, 25.71], [1.63, 3.01, 26.45], [-0.89, 4.33, 26.55], [-0.75, 1.5, 26.48], [2.58, 1.48, 27.09], [-2.57, 7.41, 7.58], [1.61, 5.84, 7.92], [-0.89, 4.58, 7.92], [-0.73, 7.37, 7.93], [7.71, 4.45, 8.74], [-0.0, 5.93, 9.31], [-4.38, 7.6, 10.24], [-1.83, 5.75, 10.24], [1.06, 4.44, 10.24], [-2.57, 7.42, 11.1], [7.71, 4.45, 11.75], [-0.97, 7.48, 12.56], [-3.42, 8.77, 12.56], [-3.32, 6.0, 12.56], [-0.0, 5.93, 13.51], [-2.57, 7.42, 13.96], [-1.6, 5.87, 14.91], [0.85, 4.58, 14.91], [0.75, 7.35, 14.91], [-2.57, 4.45, 15.71], [-0.0, 5.93, 16.4], [6.96, 5.74, 17.22], [-0.75, 7.61, 17.22], [-1.08, 4.45, 17.22], [-2.57, 7.42, 18.04], [-2.57, 4.45, 18.73], [-4.17, 7.48, 19.53], [-1.72, 8.77, 19.53], [-1.82, 6.0, 19.53], [-0.0, 5.93, 20.48], [-2.57, 7.42, 20.93], [1.6, 5.87, 21.88], [-0.85, 4.58, 21.88], [-0.75, 7.35, 21.88], [7.71, 4.45, 22.72], [0.0, 5.94, 23.38], [-4.37, 7.6, 24.19], [-1.83, 5.75, 24.21], [1.05, 4.43, 24.18], [-2.56, 7.42, 25.17], [-2.57, 4.46, 25.73], [-0.92, 7.51, 26.49], [-3.43, 8.81, 26.46], [-3.32, 5.97, 26.53], [-0.04, 5.95, 27.15], [5.14, 2.96, 7.58], [9.32, 1.39, 7.92], [6.82, 0.13, 7.92], [6.98, 2.92, 7.93], [-0.0, 8.9, 8.74], [7.71, 1.48, 9.31], [3.32, 3.15, 10.24], [5.88, 1.3, 10.24], [3.63, 8.89, 10.24], [5.14, 2.97, 11.1], [0.0, 8.9, 11.75], [6.74, 3.03, 12.56], [4.28, 4.32, 12.56], [4.39, 1.55, 12.56], [7.71, 1.48, 13.51], [5.14, 2.97, 13.96], [6.11, 1.42, 14.91], [8.56, 0.13, 14.91], [8.45, 2.9, 14.91], [5.14, 0.0, 15.71], [7.71, 1.48, 16.4], [4.39, 1.29, 17.22], [6.96, 3.16, 17.22], [6.63, 0.0, 17.22], [5.14, 2.97, 18.04], [5.14, 0.0, 18.73], [3.54, 3.03, 19.53], [5.99, 4.32, 19.53], [5.88, 1.55, 19.53], [7.71, 1.48, 20.48], [5.14, 2.97, 20.93], [9.31, 1.42, 21.88], [6.85, 0.13, 21.88], [6.96, 2.9, 21.88], [5.14, 0.0, 22.71], [7.71, 1.47, 23.38], [3.33, 3.16, 24.17], [5.88, 1.32, 24.18], [3.64, 8.87, 24.2], [5.13, 2.98, 25.15], [5.16, 0.01, 25.7], [6.75, 3.06, 26.52], [4.23, 4.34, 26.47], [4.37, 1.53, 26.44], [7.73, 1.52, 27.11], [2.57, 7.41, 7.58], [6.75, 5.84, 7.92], [4.25, 4.58, 7.92], [4.41, 7.37, 7.93], [2.57, 4.45, 8.74], [5.14, 5.93, 9.31], [0.76, 7.6, 10.24], [3.31, 5.75, 10.24], [6.2, 4.44, 10.24], [2.57, 7.42, 11.1], [2.57, 4.45, 11.75], [4.17, 7.48, 12.56], [1.72, 8.77, 12.56], [1.82, 6.0, 12.56], [5.14, 5.93, 13.51], [2.57, 7.42, 13.96], [3.54, 5.87, 14.91], [5.99, 4.58, 14.91], [5.88, 7.35, 14.91], [2.57, 4.45, 15.71], [5.14, 5.93, 16.4], [1.82, 5.74, 17.22], [4.39, 7.61, 17.22], [4.06, 4.45, 17.22], [2.57, 7.42, 18.04], [2.57, 4.45, 18.73], [0.97, 7.48, 19.53], [3.42, 8.77, 19.53], [3.32, 6.0, 19.53], [5.14, 5.93, 20.48], [2.57, 7.42, 20.93], [6.74, 5.87, 21.88], [4.28, 4.58, 21.88], [4.39, 7.35, 21.88], [2.57, 4.45, 22.71], [5.13, 5.93, 23.38], [0.77, 7.62, 24.2], [3.29, 5.76, 24.19], [6.21, 4.45, 24.2], [2.57, 7.42, 25.21], [2.54, 4.46, 25.7], [4.22, 7.47, 26.53], [1.7, 8.83, 26.52], [1.77, 5.95, 26.52], [5.13, 5.89, 27.12], [-4.22, 8.62, 42.82], [0.19, 1.85, 42.69], [0.18, 1.85, 40.51], [8.98, 0.15, 39.87], [-4.22, 8.65, 37.58], [8.99, 0.17, 37.58], [8.99, 0.17, 35.27], [0.19, 1.87, 34.62], [0.17, 1.86, 32.52], [-4.22, 8.64, 31.84], [9.02, 0.13, 29.59], [-4.2, 8.63, 29.6], [2.39, 7.35, 42.82], [6.79, 0.58, 42.69], [6.78, 0.58, 40.51], [0.18, 7.78, 39.87], [2.39, 7.38, 37.58], [0.18, 7.8, 37.58], [0.19, 7.8, 35.27], [6.79, 0.6, 34.62], [6.77, 0.59, 32.52], [2.38, 7.37, 31.82], [0.2, 7.87, 29.58], [2.38, 7.38, 29.57], [5.33, 4.81, 42.82], [4.59, 6.93, 42.69], [4.58, 6.94, 40.51], [3.11, 5.24, 39.87], [5.32, 4.84, 37.58], [3.12, 5.26, 37.58], [3.12, 5.26, 35.27], [4.59, 6.95, 34.62], [4.59, 6.96, 32.52], [5.33, 4.86, 31.83], [3.08, 5.26, 29.56], [5.32, 4.92, 29.55], [-1.28, 6.08, 42.82], [-2.01, 8.2, 42.69], [-2.03, 8.21, 40.51], [-3.49, 6.51, 39.87], [-1.28, 6.11, 37.58], [-3.49, 6.53, 37.58], [-3.48, 6.53, 35.27], [-2.02, 8.23, 34.62], [-2.01, 8.2, 32.52], [-1.25, 6.08, 31.83], [-3.38, 6.55, 29.48], [-1.19, 6.09, 29.55], [1.66, 3.54, 42.82], [0.92, 5.66, 42.69], [0.91, 5.67, 40.51], [-0.56, 3.97, 39.87], [1.65, 3.56, 37.58], [-0.55, 3.99, 37.58], [-0.55, 3.99, 35.27], [0.92, 5.68, 34.62], [0.93, 5.66, 32.52], [1.66, 3.55, 31.84], [-0.58, 3.91, 29.4], [1.63, 3.55, 29.59], [4.59, 1.0, 42.82], [3.86, 3.12, 42.69], [3.85, 3.12, 40.51], [2.38, 1.43, 39.87], [4.59, 1.02, 37.58], [2.39, 1.45, 37.58], [2.39, 1.45, 35.27], [3.86, 3.14, 34.62], [3.87, 3.15, 32.52], [4.57, 1.02, 31.83], [2.36, 1.45, 29.85], [4.57, 1.07, 29.58], [8.26, 2.27, 42.82], [7.53, 4.39, 42.69], [7.52, 4.4, 40.51], [6.05, 2.7, 39.87], [8.26, 2.29, 37.58], [6.06, 2.72, 37.58], [6.06, 2.72, 35.27], [7.53, 4.41, 34.62], [7.53, 4.4, 32.51], [8.23, 2.27, 31.84], [6.0, 2.79, 29.43], [8.2, 2.25, 29.56]], "relaxed_positions_A": [[-0.0, 2.96, 7.58], [4.18, 1.39, 7.92], [1.68, 0.13, 7.92], [1.84, 2.92, 7.93], [5.14, 8.9, 8.74], [2.57, 1.48, 9.31], [-1.81, 3.15, 10.24], [0.74, 1.3, 10.24], [-1.51, 8.89, 10.24], [-0.0, 2.97, 11.1], [5.14, 8.9, 11.75], [1.6, 3.03, 12.56], [-0.85, 4.32, 12.56], [-0.75, 1.55, 12.56], [2.57, 1.48, 13.51], [0.0, 2.97, 13.96], [0.97, 1.42, 14.91], [3.42, 0.13, 14.91], [3.32, 2.9, 14.91], [0.0, 0.0, 15.71], [2.57, 1.48, 16.4], [-0.75, 1.29, 17.22], [1.82, 3.16, 17.22], [1.49, 0.0, 17.22], [0.0, 2.97, 18.04], [0.0, 0.0, 18.73], [-1.6, 3.03, 19.53], [0.85, 4.32, 19.53], [0.75, 1.55, 19.53], [2.57, 1.48, 20.48], [0.0, 2.97, 20.93], [4.17, 1.42, 21.88], [1.72, 0.13, 21.88], [1.82, 2.9, 21.88], [0.0, 0.0, 22.69], [2.57, 1.48, 23.34], [-1.85, 3.14, 24.27], [0.74, 1.29, 24.16], [-1.5, 8.89, 24.16], [0.01, 2.93, 25.12], [5.16, 8.87, 25.68], [1.61, 3.01, 26.43], [-0.93, 4.32, 26.71], [-0.7, 1.52, 26.46], [2.58, 1.49, 27.05], [-2.57, 7.41, 7.58], [1.61, 5.84, 7.92], [-0.89, 4.58, 7.92], [-0.73, 7.37, 7.93], [7.71, 4.45, 8.74], [-0.0, 5.93, 9.31], [-4.38, 7.6, 10.24], [-1.83, 5.75, 10.24], [1.06, 4.44, 10.24], [-2.57, 7.42, 11.1], [7.71, 4.45, 11.75], [-0.97, 7.48, 12.56], [-3.42, 8.77, 12.56], [-3.32, 6.0, 12.56], [0.0, 5.93, 13.51], [-2.57, 7.42, 13.96], [-1.6, 5.87, 14.91], [0.85, 4.58, 14.91], [0.75, 7.35, 14.91], [-2.57, 4.45, 15.71], [0.0, 5.93, 16.4], [6.96, 5.74, 17.22], [-0.75, 7.61, 17.22], [-1.08, 4.45, 17.22], [-2.57, 7.42, 18.04], [-2.57, 4.45, 18.73], [-4.17, 7.48, 19.53], [-1.72, 8.77, 19.53], [-1.82, 6.0, 19.53], [0.0, 5.93, 20.48], [-2.57, 7.42, 20.93], [1.6, 5.87, 21.88], [-0.85, 4.58, 21.88], [-0.75, 7.35, 21.88], [7.71, 4.45, 22.7], [0.01, 5.95, 23.36], [-4.37, 7.58, 24.19], [-1.8, 5.72, 24.27], [1.03, 4.44, 24.19], [-2.55, 7.44, 25.14], [-2.6, 4.46, 25.73], [-0.96, 7.54, 26.46], [-3.42, 8.8, 26.44], [-3.33, 5.95, 26.6], [-0.03, 6.02, 27.04], [5.14, 2.96, 7.58], [9.32, 1.39, 7.92], [6.82, 0.13, 7.92], [6.98, 2.92, 7.93], [-0.0, 8.9, 8.74], [7.71, 1.48, 9.31], [3.32, 3.15, 10.24], [5.88, 1.3, 10.24], [3.63, 8.89, 10.24], [5.14, 2.97, 11.1], [0.0, 8.9, 11.75], [6.74, 3.03, 12.56], [4.28, 4.32, 12.56], [4.39, 1.55, 12.56], [7.71, 1.48, 13.51], [5.14, 2.97, 13.96], [6.11, 1.42, 14.91], [8.56, 0.13, 14.91], [8.45, 2.9, 14.91], [5.14, 0.0, 15.71], [7.71, 1.48, 16.4], [4.39, 1.29, 17.22], [6.96, 3.16, 17.22], [6.63, 0.0, 17.22], [5.14, 2.97, 18.04], [5.14, 0.0, 18.73], [3.54, 3.03, 19.53], [5.99, 4.32, 19.53], [5.88, 1.55, 19.53], [7.71, 1.48, 20.48], [5.14, 2.97, 20.93], [9.31, 1.42, 21.88], [6.85, 0.13, 21.88], [6.96, 2.9, 21.88], [5.13, 0.0, 22.68], [7.71, 1.46, 23.36], [3.31, 3.16, 24.16], [5.89, 1.33, 24.18], [3.64, 8.88, 24.19], [5.09, 2.98, 25.11], [5.14, 0.04, 25.67], [6.74, 3.08, 26.69], [4.22, 4.32, 26.46], [4.38, 1.56, 26.43], [7.77, 1.45, 27.0], [2.57, 7.41, 7.58], [6.75, 5.84, 7.92], [4.25, 4.58, 7.92], [4.41, 7.37, 7.93], [2.57, 4.45, 8.74], [5.14, 5.93, 9.31], [0.76, 7.6, 10.24], [3.31, 5.75, 10.24], [6.2, 4.44, 10.24], [2.57, 7.42, 11.1], [2.57, 4.45, 11.75], [4.17, 7.48, 12.56], [1.72, 8.77, 12.56], [1.82, 6.0, 12.56], [5.14, 5.93, 13.51], [2.57, 7.42, 13.96], [3.54, 5.87, 14.91], [5.99, 4.58, 14.91], [5.88, 7.35, 14.91], [2.57, 4.45, 15.71], [5.14, 5.93, 16.4], [1.82, 5.74, 17.22], [4.39, 7.61, 17.22], [4.06, 4.45, 17.22], [2.57, 7.42, 18.04], [2.57, 4.45, 18.73], [0.97, 7.48, 19.53], [3.42, 8.77, 19.53], [3.32, 6.0, 19.53], [5.14, 5.93, 20.48], [2.57, 7.42, 20.93], [6.74, 5.87, 21.88], [4.28, 4.58, 21.88], [4.39, 7.35, 21.88], [2.57, 4.45, 22.69], [5.11, 5.94, 23.36], [0.77, 7.62, 24.19], [3.29, 5.76, 24.19], [6.21, 4.46, 24.25], [2.56, 7.42, 25.16], [2.52, 4.45, 25.67], [4.2, 7.51, 26.52], [1.67, 8.8, 26.5], [1.8, 5.95, 26.52], [5.06, 5.91, 27.04], [-4.2, 8.63, 42.74], [0.21, 1.85, 42.61], [0.19, 1.86, 40.43], [9.0, 0.16, 39.79], [-4.2, 8.66, 37.49], [9.01, 0.18, 37.49], [9.01, 0.18, 35.18], [0.2, 1.88, 34.54], [0.19, 1.88, 32.44], [-4.19, 8.68, 31.73], [9.08, 0.14, 29.46], [-4.14, 8.58, 29.49], [2.41, 7.36, 42.74], [6.81, 0.58, 42.61], [6.8, 0.59, 40.43], [0.19, 7.79, 39.79], [2.4, 7.39, 37.49], [0.2, 7.81, 37.49], [0.2, 7.81, 35.18], [6.81, 0.61, 34.54], [6.79, 0.6, 32.44], [2.4, 7.38, 31.74], [0.23, 7.92, 29.45], [2.43, 7.38, 29.5], [5.34, 4.82, 42.74], [4.61, 6.94, 42.61], [4.6, 6.95, 40.43], [3.13, 5.25, 39.79], [5.34, 4.84, 37.49], [3.14, 5.27, 37.49], [3.14, 5.27, 35.18], [4.61, 6.96, 34.54], [4.61, 6.99, 32.44], [5.33, 4.87, 31.73], [3.05, 5.22, 29.4], [5.31, 4.93, 29.45], [-1.26, 6.09, 42.74], [-2.0, 8.21, 42.61], [-2.01, 8.22, 40.43], [-3.48, 6.52, 39.79], [-1.27, 6.11, 37.49], [-3.47, 6.54, 37.49], [-3.47, 6.54, 35.18], [-2.0, 8.23, 34.54], [-1.98, 8.23, 32.44], [-1.24, 6.09, 31.71], [-3.31, 6.49, 29.13], [-1.12, 6.1, 29.45], [1.67, 3.55, 42.74], [0.94, 5.67, 42.61], [0.93, 5.67, 40.43], [-0.54, 3.98, 39.79], [1.67, 3.57, 37.49], [-0.53, 4.0, 37.49], [-0.53, 4.0, 35.18], [0.94, 5.69, 34.54], [0.95, 5.69, 32.44], [1.67, 3.57, 31.74], [-0.53, 3.8, 28.67], [1.59, 3.52, 29.49], [4.61, 1.0, 42.74], [3.88, 3.12, 42.61], [3.86, 3.13, 40.43], [2.4, 1.43, 39.79], [4.61, 1.03, 37.49], [2.4, 1.45, 37.49], [2.41, 1.45, 35.18], [3.87, 3.15, 34.54], [3.88, 3.16, 32.44], [4.58, 1.04, 31.72], [2.41, 1.43, 29.81], [4.64, 1.14, 29.47], [8.28, 2.28, 42.74], [7.55, 4.4, 42.61], [7.53, 4.4, 40.43], [6.07, 2.7, 39.79], [8.28, 2.3, 37.49], [6.07, 2.72, 37.49], [6.08, 2.72, 35.18], [7.54, 4.42, 34.54], [7.54, 4.42, 32.42], [8.24, 2.29, 31.71], [5.97, 2.84, 28.65], [8.24, 2.23, 29.44]], "largest_force_eV_per_A": 0.039}, "notes_on_the_results": {"warnings": ["The comparison with measurements ranked the pairs of endings by their works of separation less the learned potential's costs of cutting their faces, and wasn't repeated with this ranking."]}, "run_times": ["structure search with the learned potential PET-MAD and D3 (264 atoms): 492 s on 16 vCPUs (Intel Xeon).", "r²SCAN+rVV10 potentials and edges of a bulk crystal in our DFT code (30 atoms): 8 s on 16 vCPUs (AMD EPYC).", "HSE06 band edges of a bulk crystal in our DFT code (30 atoms): 11 s on 60 vCPUs (AMD EPYC).", "r²SCAN+rVV10 relaxation of a slab in our DFT code, 5 runs (84 to 264 atoms): 55 to 2,688 s each on 16 vCPUs (AMD EPYC, Intel Xeon).", "r²SCAN+rVV10 single point of a slab in our DFT code, 2 runs (264 atoms): 504 to 515 s each on 60 vCPUs (AMD EPYC).", "r²SCAN+rVV10 single point of a slab in our DFT code, 3 runs (84 to 180 atoms): 123 to 533 s each on 16 vCPUs (Intel Xeon).", "r²SCAN+rVV10 single points of two or three slabs that differ in their far faces, for the ranking, in our DFT code (12 to 24 atoms): 120 s on 16 vCPUs (Intel Xeon).", "HSE06 band edges of Mg₄Nb₂O₉, at listed points and over the zone, in our DFT code (30 atoms): 27 s on 16 vCPUs (AMD EPYC)."]}